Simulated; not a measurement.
{"formula": "LiGd(CN2)2", "space_group": "P2_1/m", "property": "orbital make-up of the electronic states", "method": {"name": "r²SCAN, with Löwdin's projections of the states", "program": "our DFT code", "known_error": "In our tests on 61 crystals, our DFT code and VASP agreed within 0.05 eV on a centre and 1 point on a share nine times in ten, but another choice of orbitals often changes a share by 10 to 60% of itself, and typically moves a centre by 0.1 eV, or by 0.3 for an early metal's d and 0.7 for a metal's p."}, "notes": ["Our DFT code projects the states on free atoms' orbitals, made orthogonal by Löwdin's method, and our own script averages over energy, so counts and shares are approximate.", "A shell's centre is the mean energy of the middle 80% of its filled states, over all its element's atoms, and its marks are the means around their 10% and 90% points. Its count includes its share of the bonds, so a formally empty shell has one too.", "What a shell has below the lowest energy that is counted, as in the 2s bands of N, O and F, is left out, so its count can be short.", "r²SCAN puts Gd's filled 4f states about 3 eV too high, and its empty ones too low.", "Energies are from the valence-band top, and states are counted down to −12 eV. A shell may have gaps between its marks, so its centre is a mean and needn't be a level. Weight in a distant band can pull a mark far out, and the centre too.", "The shares of the highest filled and the lowest empty state are means over any states that are degenerate with them. Those within 0.3 eV can differ, since a flatter band nearby can outweigh that state.", "The rest of the states lies in shells that aren't named, such as most elements' outer s, or in no orbital, as between the atoms. Most metals' empty p shells aren't projected on, so their neighbours' counts and shares take in part of that weight.", "The d shell of Gd is wide enough to take in part of the neighbours' states, so its weight in the filled states can be too high.", "These states are calculated without spin–orbit coupling, which would split Gd 4f.", "The remaining notes are on the crystal's structure and ground state.", "The gap in r²SCAN is typically 20 to 30% too narrow, by our tests.", "r²SCAN can choose the wrong magnetic order, or give one to a crystal that really has none."], "caution": "The crystal's structure or ground state is in some doubt; see the notes after the results.", "structure": {"cell": {"a": 5.372, "b": 3.564, "c": 9.925, "beta": 100.76}, "sites": [["Li", "2e", 0.0825, 0.25, 0.3523], ["Gd", "2e", 0.5297, 0.25, 0.8096], ["C", "2e", 0.7105, 0.25, 0.469], ["C", "2e", 0.9204, 0.25, 0.1086], ["N", "2e", 0.1476, 0.25, 0.1554], ["N", "2e", 0.6898, 0.25, 0.3423], ["N", "2e", 0.6905, 0.25, 0.0666], ["N", "2e", 0.7451, 0.25, 0.5934]], "relaxed_in": "r²SCAN", "starting_structure": "a guess, made by putting other elements into another crystal's structure, and relaxing or resizing it with learned potentials"}, "values": {"filled_shells": {"Gd 5d": {"electrons_per_atom": 1.3, "centre_eV": -3.86, "lower_mark_eV": -6.4, "upper_mark_eV": -0.8}, "Gd 4f": {"electrons_per_atom": 7.1, "centre_eV": -3.58, "lower_mark_eV": -4.0, "upper_mark_eV": -3.4}, "C 2p": {"electrons_per_atom": 1.9, "centre_eV": -4.83, "lower_mark_eV": -6.0, "upper_mark_eV": -3.7}, "N 2p": {"electrons_per_atom": 3.9, "centre_eV": -3.22, "lower_mark_eV": -6.1, "upper_mark_eV": -0.5}}, "shares_within_0.3_eV_of_the_valence_band_top_percent": {"N 2p": 93, "Gd 5d": 3, "Gd 4f": 1, "the rest": 2}, "shares_within_0.3_eV_of_the_conduction_band_bottom_percent": {"Gd 4f": 93, "Gd 5d": 3, "C 2p": 1, "N 2p": 1, "the rest": 1}, "shares_of_the_highest_filled_state_percent": {"N 2p": 96, "Gd 4f": 2, "the rest": 2}, "shares_of_the_lowest_empty_state_percent": {"Gd 4f": 81, "Gd 5d": 11, "C 2p": 3, "N 2p": 2, "the rest": 2}}, "ground_state": {"method": "r²SCAN", "program": "our DFT code", "energy_above_hull_meV_per_atom": 11, "magnetic_order": "antiferromagnetic", "kind_of_order_is_decided_in_this_method": false}, "notes_on_the_results": {"notes": ["The remaining notes are on the crystal's structure and ground state.", "The magnetic order is undecided, since the lowest states are too close to rank with confidence.", "The gap depends on the order: in r²SCAN and on the same k-points, another state, with a net moment of 7.0 μB per formula unit, has a gap that is 0.05 eV narrower."]}, "run_times": {"this_property": ["Our DFT code, r²SCAN single point with density of states (32 atoms, 75 k-points, 600-point k-mesh for the density of states, spin-polarised): 9.1 min on 16 vCPUs (Intel Xeon)."]}}